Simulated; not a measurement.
{"reaction": "Mo(CH2CHCH2)Cp(CO)2 + BH3 → MoHCp(CO)2 + BH2CH2CHCH2", "what": "Exchange of ligands in the gas: CH2CHCH2 on Mo changes places with H on the B of BH3.", "abbreviations": {"Cp": "cyclopentadienyl, C5H5", "CH2CHCH2": "allyl"}, "about": "One reaction of two uncharged molecules in the gas. The first is a precursor for atomic layer or chemical vapour deposition, a fragment of one or the product of its earlier exchanges, and the other a co-reactant, etchant, by-product or radical that it may meet. Such reactions run where doses overlap, and are only analogues of those on a surface. The reaction was listed by rule, so the same pair may react faster in another way, and its molecules may never have been made. Each is taken as a monomer, though some, such as BH3 and many of Al's, dimerise. Formulas show which atoms are joined, and no multiple bonds.", "method": {"program": "PySCF 2.15.1, in Gaussian basis sets with density fitting. Elements beyond Kr have scalar-relativistic core potentials, and lighter ones no relativity.", "search": "The learned potential OrbMol-v2 searched each molecule's shapes, conformers and spins. It sought the path from random guesses with the bonds half made, and by drawing the free molecules together, and followed each saddle down on both sides. Isomers of one complex are taken to interconvert freely.", "structures": "The lowest few forms of each molecule and the lowest path's saddles were relaxed in ωB97X-D3(BJ), in def2-TZVP with def2-SVP on C and H. So were that path's intermediates, and the reactants' complex and the deepest one where the potential binds them by over 34 kJ/mol, in one whole spin. That functional also gave the harmonic vibrations (by finite differences), the dipoles, the Mayer bond orders and the Hirshfeld charges, whose free atoms are spherical, spin-restricted Hartree–Fock ones.", "energies": "Single points on those structures in def2-TZVPD, with no counterpoise correction. ωB97M-V is the main method, and each molecule has the spin that is lowest in it. Open shells are unrestricted, and so is a singlet saddle, pair's complex or molecule with a partly filled d shell, where ωB97X-D3(BJ) finds that lower. Those states were tested for stability only in that functional, from which the others start. The d⁰ molecules of Cr, Ru and Os were tested too, unless a doubt says otherwise, but are taken as open shells only where all four functionals prefer that by 8 kJ/mol or more, since exact exchange favours it. Other singlet molecules are restricted and untested. r²SCAN has no exact exchange, and usually puts barriers too low. Spin–orbit coupling is left out, but for the levels of free O, OH and halogen atoms, which are from separate first-order PBE0 runs in our DFT code.", "thermal_terms": "Ideal gases at 1 bar, of rigid rotors with unscaled harmonic vibrations, each in one conformer. The entropy of modes under about 100 cm⁻¹ is damped by Grimme's formula. All the methods share these terms.", "rates": "Transition-state theory from the free reactants over each saddle, with Eckart's tunnelling. That is in series with their meeting, as hard spheres 5 Å across, and with the products' parting, by detailed balance with such a meeting (or for a single product, with its falling apart at kT/h). They're forward rates, in the limit of high pressure, with any complex in a steady state. An error of 10 kJ/mol changes one eightfold at 300 °C. The shared entropies' error can be tenfold too, and isn't in the spread."}, "known_errors": ["Against measurements on small molecules, ωB97M-V missed three of our five marks. Its reaction enthalpies are off by 7 kJ/mol on average (8%) in 27 cases with no transition metal, which passed, and by 20 (24%) in 14 with one, which missed. Its 16 rates of abstraction are off threefold on average, which passed. Its 12 other rates are off twentyfold, and their changes between like cases by 106%, which missed. The worst are its only two of transition metals: Ti(NMe2)4 with NH3 is ten million times too slow, for no known reason, and Fe(CO)4 with H2, which changes spin, 20,000 times too fast. Its 20 activation energies are off by 7 kJ/mol (42%), which missed. In that order CCSD(T), which lacks that Ti case, is off by 6%, 16%, elevenfold, eightfold and 21%. Four more cases have no calculated rate. Nearly all the rates are of silanes and germanes, and none is of Mo, W, Ru, Rh or Ir, nor of an exchange between centres, a silylation, an addition to an oxo or a transfer of O.", "In 47 random cases with a rate, most of them small, a separate search from other random starts gave one over ten times higher in 1 (2%), by 300,000 times, and over ten times lower in 2.", "DFT refines only the potential's lowest saddle for a stage, unless that fails. "], "molecules": {"Mo(CH2CHCH2)Cp(CO)2": {"spin": "singlet", "reacting_bonds": ["Mo–C 2.20 Å, order 0.59; summed over that group's 3 donor atoms, 1.98"], "charges_e": ["Mo +0.38"], "dipole_D": 3.95, "symmetry_number": 1}, "BH3": {"spin": "singlet", "reacting_bonds": ["B–H 1.20 Å, order 0.98"], "charges_e": ["B +0.18"], "dipole_D": 0.0, "symmetry_number": 6}, "MoHCp(CO)2": {"spin": "singlet", "other_spins_over_it_kJ_mol": {"triplet": {"ωB97M-V": 9.6, "PW6B95-D3(BJ)": 25.3, "PBE0-D3(BJ)": 18.6, "r²SCAN-D4": 17.5}}, "reacting_bonds": ["Mo–H 1.67 Å, order 0.80"], "charges_e": ["Mo +0.36"], "dipole_D": 3.51, "symmetry_number": 1}, "BH2CH2CHCH2": {"spin": "singlet", "reacting_bonds": ["B–C 1.57 Å, order 1.07"], "charges_e": ["B +0.10"], "dipole_D": 1.34, "symmetry_number": 1}}, "reaction_enthalpy_at_298_K_kJ_mol": {"ωB97M-V": 124.1, "PW6B95-D3(BJ)": 124.3, "PBE0-D3(BJ)": 126.0, "r²SCAN-D4": 126.1, "range": "2.0 kJ/mol, 2% of their mean size", "signs": "agree"}, "of_which_zero_point_kJ_mol": 1.2, "reaction_entropy_at_298_K_J_mol_K": 54.3, "ωB97M-V_reaction_free_energy_at_1_bar_kJ_mol": {"100 °C": 103.8, "200 °C": 98.3, "300 °C": 92.8, "400 °C": 87.3}, "paths": [{"whole_spin": "singlet", "tries": 96, "path": "The lowest found. A lower one may exist.", "stages": [{"imaginary_mode_cm-1": "219i", "enthalpy_over_the_free_reactants_at_298_K_kJ_mol": {"ωB97M-V": 40.5, "PW6B95-D3(BJ)": 35.5, "PBE0-D3(BJ)": 32.6, "r²SCAN-D4": 34.7, "range": "7.9 kJ/mol, 22% of their mean size", "signs": "agree"}, "of_which_zero_point_kJ_mol": 12.4, "entropy_at_298_K_J_mol_K": -156.0, "parting": ["Mo–C 2.23 Å, order 0.61; summed over that group's 3 donor atoms, 1.52", "B–H 1.21 Å, order 0.84"], "forming": ["Mo–H 2.59 Å, order 0.12", "B–C 1.82 Å, order 0.63"], "other_bonds_between_the_two": ["Mo–B 2.87 Å, order 0.20"], "charge_on_the_first_reactants_atoms_e": 0.43, "structure_Å": "Mo 0.00 0.00 0.00; C -0.37 2.51 0.21; H -0.96 2.65 -0.71; H -0.30 3.47 0.73; C 0.98 2.00 -0.06; H 1.73 2.09 0.73; C 1.32 1.49 -1.31; H 2.33 1.13 -1.50; H 0.75 1.80 -2.19; C 0.53 -0.66 2.25; H 0.33 0.00 3.09; C 1.72 -0.68 1.48; H 2.62 -0.08 1.68; C 1.55 -1.61 0.42; H 2.30 -1.89 -0.32; C 0.24 -2.18 0.54; H -0.18 -2.96 -0.09; C -0.39 -1.57 1.67; H -1.40 -1.77 2.04; C -1.91 -0.05 -0.56; O -3.01 -0.12 -0.88; C 0.15 -0.54 -1.86; O 0.24 -0.92 -2.94; B -1.31 1.93 1.66; H -2.27 2.67 1.57; H -1.72 0.80 1.77; H -0.57 2.21 2.59"}, {"no_barrier": "On the potential the free products can fall together into an intermediate with both the old and the new bonds with no barrier. ωB97X-D3(BJ) single points at 27 places on that approach, from +24 to -168 kJ/mol over those molecules in their lowest spins, show none over 4 kJ/mol, though one between two of them wouldn't show, and that functional and basis tend to bind more than ωB97M-V does."}], "lowest_complexes_found": [{"what": "the products' complex", "enthalpy_over_the_free_reactants_at_298_K_kJ_mol": {"ωB97M-V": -80.0, "PW6B95-D3(BJ)": -75.8, "PBE0-D3(BJ)": -84.3, "r²SCAN-D4": -76.7, "range": "8.5 kJ/mol, 11% of their mean size", "signs": "agree"}, "entropy_at_298_K_J_mol_K": -130.8, "parting": ["Mo–C 3.55 Å, order 0.00", "B–H 1.35 Å, order 0.52"], "forming": ["Mo–H 1.79 Å, order 0.41", "B–C 1.60 Å, order 1.08"], "other_bonds_between_the_two": ["Mo–B 2.31 Å, order 0.42", "Mo–H 1.80 Å, order 0.40"], "charge_on_the_first_reactants_atoms_e": 0.18}, {"what": "an intermediate with both the old and the new bonds", "enthalpy_over_the_free_reactants_at_298_K_kJ_mol": {"ωB97M-V": -58.5, "PW6B95-D3(BJ)": -61.1, "PBE0-D3(BJ)": -66.5, "r²SCAN-D4": -59.7, "range": "8.0 kJ/mol, 13% of their mean size", "signs": "agree"}, "entropy_at_298_K_J_mol_K": -159.7, "parting": ["Mo–C 2.29 Å, order 0.65; summed over that group's 3 donor atoms, 1.28", "B–H 1.37 Å, order 0.41"], "forming": ["Mo–H 1.81 Å, order 0.49", "B–C 1.62 Å, order 0.99"], "other_bonds_between_the_two": ["Mo–B 2.84 Å, order 0.21"], "charge_on_the_first_reactants_atoms_e": 0.3}]}], "rates": {"°C": [100, 200, 300, 400], "log10_rate_constant_cm3_per_molecule_and_s": {"ωB97M-V": [-24.0, -20.3, -18.2, -17.2], "PW6B95-D3(BJ)": [-24.0, -20.3, -18.0, -16.9], "PBE0-D3(BJ)": [-24.3, -20.5, -18.1, -16.7], "r²SCAN-D4": [-24.3, -20.5, -18.1, -16.9], "range": [0.3, 0.2, 0.2, 0.5]}, "ωB97M-V_log10_chance_per_collision": [-14.8, -11.1, -9.0, -8.1], "ωB97M-V_limited_at_300_°C_by": "a saddle", "ωB97M-V_tunnelling_factor_at_the_highest_saddle": [1.0, 1.0, 1.0, 1.0]}, "run_times": ["search over shapes, conformers and spins, with the learned potential OrbMol-v2, 4 runs (4 to 23 atoms): 12 to 249 s each on 4 vCPUs (AMD EPYC, Intel Xeon).", "ωB97X-D3(BJ) relaxations and vibrations, and single points in four functionals, in PySCF, 2 runs (16 to 23 atoms): 2,942 to 6,035 s each on 8 vCPUs (AMD EPYC, Intel Xeon).", "ωB97X-D3(BJ) relaxations and vibrations, and single points in four functionals, in PySCF, 2 runs (4 to 11 atoms): 14 to 222 s each on 4 vCPUs (AMD EPYC, Intel Xeon).", "search for a reaction's path, with the learned potential OrbMol-v2 (27 atoms): 909 s on 16 vCPUs (Intel Xeon).", "ωB97X-D3(BJ) saddle search and vibrations, and single points in four functionals, in PySCF (27 atoms): 2,584 s on 16 vCPUs (AMD EPYC).", "ωB97X-D3(BJ) single points along a path, in PySCF (27 atoms): 1,301 s on 16 vCPUs (AMD EPYC).", "ωB97X-D3(BJ) relaxation of a complex, its vibrations, and single points in four functionals, in PySCF, 2 runs (27 atoms): 4,045 to 4,451 s each on 16 vCPUs (AMD EPYC)."]}